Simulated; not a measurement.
{"formula": "Ca4MgSi2N6", "space_group": "Fddd", "property": "elastic stiffness", "method": {"name": "r²SCAN, from the stresses under strains of about 1% with the atoms relaxed, at 0 K", "program": "dft", "known_error": "In our tests of r²SCAN on semiconductors and insulators without moments, the bulk modulus was typically 6% from the measured one (167 crystals), and the shear modulus 4%, mostly too high (57)."}, "notes": ["The constants are the independent ones, in Voigt's notation, with x along a and y in the plane of a and b.", "The first three moduli are a polycrystal's, as Hill's means of Reuss's and Voigt's bounds, and they give the sound speeds and the Debye temperature. The hydrostatic bulk modulus is a single crystal's, in the limit of zero pressure. The minimum conductivity is Cahill's estimate of what vibrations alone would carry in the same solid fully disordered, at high temperature, and isn't the crystal's.", "An elastically stable crystal can still have unstable vibrations.", "The remaining notes are on the crystal's structure and ground state.", "The gap in r²SCAN is typically 20 to 30% too narrow, by our tests."], "values": {"bulk_modulus_GPa": 107, "shear_modulus_GPa": 54.5, "young_modulus_GPa": 140, "poisson_ratio": 0.28, "elastically_stable": true, "elastic_constants_GPa": {"C11": 275, "C12": 42.8, "C13": 36.7, "C22": 191, "C23": 67.0, "C33": 205, "C44": 57.7, "C55": 33.0, "C66": 33.8}, "density_g_per_cm3": 3.08, "hydrostatic_bulk_modulus_GPa": 106, "bulk_modulus_bounds_GPa": [106, 107], "shear_modulus_bounds_GPa": [49.2, 59.9], "universal_anisotropy_index": 1.1, "bulk_over_shear_modulus": 1.96, "young_moduli_along_x_y_z_GPa": [263, 166, 179], "linear_compressibilities_along_x_y_z_per_TPa": [2.66, 3.49, 3.27], "longitudinal_sound_speed_km_per_s": 7.63, "transverse_sound_speed_km_per_s": 4.21, "mean_sound_speed_km_per_s": 4.69, "debye_temperature_K": 587, "minimum_lattice_thermal_conductivity_W_per_m_K": 1.6}, "structure": {"origin_choice": 2, "cell": {"a": 7.559, "b": 9.624, "c": 19.273}, "sites": [["Ca", "16g", 0.125, 0.125, 0.2876], ["Ca", "16g", 0.125, 0.125, 0.4729], ["Mg", "8a", 0.125, 0.125, 0.125], ["Si", "16e", 0.4682, 0.125, 0.125], ["N", "16f", 0.125, 0.4852, 0.125], ["N", "32h", 0.0884, 0.371, 0.4481]], "relaxed_in": "r²SCAN", "starting_structure": "a guess, made by putting other elements into another crystal's structure, and relaxing or resizing it with learned potentials"}, "ground_state": {"method": "r²SCAN", "program": "dft", "energy_above_hull_meV_per_atom": 0, "magnetic_order": "none"}, "run_times": {"this_property": ["r²SCAN relaxation in a fixed cell for the elastic constants, 7 runs (26 atoms, 63 k-points): from 10 s (1 step) to 25 s (5 steps) on 16 vCPUs (AMD EPYC), summing to 2.2 min."]}}